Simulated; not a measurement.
{"step": "TaCl3* → TaCl2* + Cl*", "face": "ε-TaN(10-11)", "method": "r²SCAN+rVV10 single points in two plane-wave PAW programs, our DFT code and VASP 6.6.1 (at 600 eV, mostly on its GW or hard potentials, with real-space projectors and from a rough start in RPBE), on a saddle and the minima on its two sides, as rev-vdW-DF2 made them from a learned potential's path. They share the slab of 96 atoms, the k-mesh and the smearing. Both values are without spin, so that they can be compared. rev-vdW-DF2 found no moment at the saddle, though r²SCAN may have a lower, magnetic state. The minima needn't be the lowest states of the reactants and products, and a star marks what is adsorbed. This tests the programs, and says nothing of the functional's own error.", "bonded": {"before": "Ta to 2 N and 3 Ta; Cl to 1 Ta; Cl to 2 Ta", "top": "Ta to 2 N and 3 Ta; Cl to 1 Ta; Cl to 2 Ta", "after": "Ta to 2 N and 4 Ta; Cl to 1 Ta (×2)"}, "top_above_the_minimum_before_it_eV": {"our DFT code": 0.1, "VASP": 0.1, "difference": "0.000 eV, of values near zero"}, "top_above_the_minimum_after_it_eV": {"our DFT code": 0.651, "VASP": 0.652, "difference": "0.001 eV, 0.2% of their mean size"}, "run_times": ["r²SCAN+rVV10 single point on a slab in our DFT code, with a search for lower electronic states, 3 runs (100 atoms): 274 to 735 s each on 16 vCPUs (AMD EPYC, Intel Xeon)."]}